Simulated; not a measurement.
{"formula": "Ce2SnAt2", "space_group": "R-3m", "property": "band gap", "method": {"name": "HSE06, without phonons or spin–orbit coupling", "program": "dft", "known_error": "We have no test on such magnets, and in our tests on 44 magnetic insulators of 3d metals HSE06 missed the measured gap by 0.7 eV on average."}, "notes": ["Whether the gap is direct is judged in the zone of the magnetic cell, which is twice as large as the crystal's primitive cell and folds its bands.", "Spin–orbit coupling, which is left out, splits a partly filled f shell, and may change this gap markedly.", "The remaining notes are on the crystal's structure and ground state.", "Nearly all the compounds of At from which the hull is built are copies of like elements' compounds, so a missing competing phase is likelier than usual.", "r²SCAN leaves the 4f electron of trivalent Ce at the Fermi level, which can make an insulator a metal. A partly filled 4f shell has several states in r²SCAN, and a calculation can end in one that is up to 0.1 eV per atom above the lowest. Spin–orbit coupling, left out unless a result names it, is strong in At. In our r²SCAN tests it raised four astatides' formation energies by 0.2 eV per At atom, lowered KAtF₄'s by as much, and narrowed the astatides' gaps by up to 0.9 eV.", "r²SCAN+rVV10 can choose the wrong magnetic order, or give one to a crystal that really has none."], "caution": "The crystal's structure or ground state is in some doubt; see the notes after the results.", "values": {"band_gap_eV": 0.5, "gap_type": "indirect, but nearly direct", "least_direct_gap_eV": 0.52, "band_gap_with_spin_orbit_eV": null}, "structure": {"cell": {"a": 4.593, "c": 33.262}, "sites": [["Ce", "6c", 0, 0, 0.3867], ["Sn", "3a", 0, 0, 0], ["At", "6c", 0, 0, 0.2175]], "relaxed_in": "r²SCAN+rVV10", "starting_structure": "a guess, made by putting other elements into another crystal's structure, with its cell estimated from like compounds, by learned potentials and a fit to DFT's volumes"}, "ground_state": {"method": "r²SCAN+rVV10", "program": "dft", "energy_above_hull_meV_per_atom": 0, "band_gap_eV": 0.45, "band_gap_with_spin_orbit_eV": 0.33, "magnetic_order": "antiferromagnetic", "kind_of_order_is_decided_in_this_method": false}, "notes_on_the_results": {"notes": ["HSE06 was started in more than one way, since it can stay in whichever state of an open shell it begins with.", "The run that is given began from a filling of the orbitals that a search in PBEsol+U had found, with a U on the d or f orbitals in its semilocal first stage alone.", "It ends 0.5 meV per atom below the state that HSE06 reaches from r²SCAN+rVV10's moments alone, on the same structure.", "Another state of the electrons lies only 0.5 meV per atom above this one in HSE06, and has other magnetic moments and a gap of about 0.4 eV, so the result hangs on a very small difference in energy.", "HSE06 with spin–orbit coupling isn't set up here for magnets. The change that the coupling makes in r²SCAN+rVV10 would leave a gap of 0.37 eV, but what it does to this partly filled shell there needn't hold in HSE06.", "The remaining notes are on the crystal's structure and ground state.", "One compound that might be among its lowest competing phases, Ce₁₁Sn₁₀ (structure by analogy, space group I4/mmm, with 42 atoms in its primitive cell), went uncalculated, so the energy above the hull may be too low.", "A run with spin–orbit coupling can settle in several states, so it was started both afresh and from the saved density of a run without the coupling. The start from the density gives the values with the coupling, since it ended 156 meV per Ce atom below the fresh start, which had no gap, or one under 0.05 eV. These starts can't rule out a still lower state. Each run that read the density was on the DFT code, and its time includes a repeat of the run that saved it.", "The magnetic order is undecided, since the states that were compared may fill their orbitals differently."]}, "run_times": {"this_property": ["HSE06 single point with band energies, with its SCF unconverged (10 atoms, 18 k-points, bands at 7 k-points, spin-polarised): 2.5 min on 16 vCPUs (Intel Xeon).", "HSE06 single point with band energies, 2 runs (10 atoms, 18 k-points, bands at 7 k-points, spin-polarised): 10 to 15 min each on 16 vCPUs (Intel Xeon).", "PBEsol+U single point, 2 runs (10 atoms, 8 k-points, spin-polarised): 20 s to 2.9 min each on 4 vCPUs (Intel Xeon).", "PBEsol+U search for the lowest filling of the orbitals (10 atoms, 8 k-points, spin-polarised, light settings): 6.7 min on 4 vCPUs (Intel Xeon).", "Together these used 8.0 vCPU-hours."]}}